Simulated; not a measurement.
{"series": "Co clusters on Si(110), with one H on each top Si atom", "what_changes": "the number of atoms", "about": "These values are gathered from the members' own records, and the series may have further members that aren't given here. A pair of members is compared in the methods that have both. The methods disagree on it if two put it in opposite orders, each by more than any stated margin, and it's otherwise too close to tell if one is within that margin. Signs are counted likewise. A percentage is null where the mean size is within the margin. Agreement between methods doesn't show that they're right.", "quantities": [{"quantity": "energy per atom over the bulk metal, in eV", "methods_and_checks": ["Slab DFT in our DFT code, on the lowest flat and heaped clusters that a search with learned potentials and DFT found. Each semilocal method relaxed those, and any hybrid's or VASP's values are single points. A positive binding is a gain. One that breaks or much stretches a bond of the slab counts as reacted, and is used only where no other was found, or where most clusters react. A cluster is heaped if an atom sits on top of others, or stands over 1.2 Å above one and clearly further from the slab, so an upright one counts. Any other is called flat, and can be tilted, puckered or even three-dimensional. Either may be a saddle. This method missed our own marks against measurements. In r²SCAN+rVV10, dimers' binding on metals had a median error of 47% (0.09 eV; always guessing the measured median gives 34%), too strong in 6 of 14, with the right sign in 10 of 11 changes over 0.1 eV. Lone atoms' binding, nearly all on metals, had a median error of 26% (0.53 eV; always guessing the measured median gives 15%), too strong in 21 of 26, with the right sign in 48 of 62 changes over 0.1 eV. Whether the flat cluster of six is the lower gave the observed wetting in 50 of 59 pairs, and wrongly said 'wets' in 9 and 'does not wet' in 0, while guessing that metals alone are wetted gets 50. No nitride, silica or passivated face was among these. The search can miss a form's lowest cluster, and the slab, its mesh or a sheet's cell can be too small. A search of twice the effort from another seed, on 25 random pairs whose surface mostly stays intact, ended over 0.1 eV lower for 8 of 129 structures and as much higher for 1 (by at most 1.2 eV, or 11% of that one's binding against free atoms). It found 6 forms that the first hadn't, and missed 3. With a denser mesh (and a metal one layer thicker) or a wider sheet, the binding per atom of 12 clusters of four against free atoms moved by at most 0.09 eV (2%). Heaped less flat moved by at most 0.11 eV (10% of its mean size), but for one case whose new search missed the lowest heap, by 2.0 eV."], "members": [{"member": "2 atoms", "note": "The cluster that the energies use lies wholly beneath the slab's top layer, so they say nothing of how the metal binds to this surface or wets it. The surface reacts, and a lower structure may well have been missed.", "r²SCAN+rVV10": 1.44, "PBEsol": 0.94, "rev-vdW-DF2": 1.32}, {"member": "3 atoms", "note": "The cluster that the energies use lies wholly beneath the slab's top layer, so they say nothing of how the metal binds to this surface or wets it. The surface reacts, and a lower structure may well have been missed.", "r²SCAN+rVV10": 1.26, "PBEsol": 0.79, "rev-vdW-DF2": 1.16}], "agreement": {"margin": 0.04, "all methods": {"on_each_member's_sign": {"agree": 2, "disagree": 0}, "on_each_pair's_order": {"agree": 1, "disagree": 0}}, "PBEsol against r²SCAN+rVV10": {"on_each_member's_sign": {"agree": 2, "disagree": 0}, "on_each_pair's_order": {"agree": 1, "disagree": 0}, "mean_difference": -0.485, "mean_absolute_difference_as_percent_of_the_mean_size": 35.9, "mean_absolute_difference_in_changes_between_members_as_percent_of_their_mean_size": 16.7}, "rev-vdW-DF2 against r²SCAN+rVV10": {"on_each_member's_sign": {"agree": 2, "disagree": 0}, "on_each_pair's_order": {"agree": 1, "disagree": 0}, "mean_difference": -0.11, "mean_absolute_difference_as_percent_of_the_mean_size": 8.1, "mean_absolute_difference_in_changes_between_members_as_percent_of_their_mean_size": 11.1}}}]}